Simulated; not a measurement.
{"property": "local vibrational modes of a defect", "host": "tetragonal SrTiO₃", "formula": "SrTiO3", "defect": "a vacancy of Sr paired with an interstitial H", "symbol": "v_Sr–H_i", "charge": "-1", "space_group_of_the_host": "I4/mcm", "series": ["Local modes of an interstitial H paired with another defect, in tetragonal SrTiO₃", "Local modes of v_Sr–H_i in tetragonal SrTiO₃, by charge", "Local modes of v_Sr–H_i(-1) across hosts"], "method": "Every value is calculated by DFT, and not measured, in the plane-wave PAW program VASP 6.6.1, and is in the meta-GGA r²SCAN unless it's under another method's name. The cell has 70 sites, on the lattice of r²SCAN in our DFT code, with one mean-value k-point, a cutoff of 500 eV and the PAW files H_GW, O_GW_new, Sr_sv_GW and Ti_sv_GW. Its charge has a uniform background, and its forces no correction for that. Each run began with a rough one in PBEsol, from neutral atoms, whose mismatch in charge can set off a BRMIX warning there. The form and spin that it starts from were the lowest at this charge in HSE06, in a search of many sites, shapes and spins in our DFT code, on an earlier build, in which this charge is stable for some Fermi levels. That leaves out states whose carrier spreads into the host's bands. Such a search misses a lower form in about 4% of cases. r²SCAN relaxed that start, and moved the light atom (H#1) by ±0.02 Å along three axes. The other force constants began as the perfect supercell's in r²SCAN, with guessed springs for new bonds. Those that a local mode needs were then calculated, by further moves along it, until at least 95% of it lay along calculated moves. That analysis is by our own code. To compare methods, the screened hybrid HSE06 and the GGAs PBEsol and RPBE were each set to relax the defect in that cell, and to move it there along the highest of those modes, up to three (only the highest of a degenerate set), allowing for a small change in their shape. All keep that one lattice. Each method's own would change its values. A stretch's anharmonic levels solve Schrödinger's equation on r²SCAN's curve along that mode alone. That leaves out its coupling to bends, rotation and the neighbours' own motion, which matters most for H between two atoms or in a strong hydrogen bond. There is no dispersion term, spin–orbit coupling, temperature or zero-point expansion of the lattice.", "lab_check": "For modes of H, r²SCAN passed a check against 43 measured lines, mostly stretches, in Si, Ge, III–V and II–VI compounds and oxides. Taking the anharmonic fundamental where one is given, it was 3.3% off on average and 12% at worst, and its changes between defects in one host were 15% off, with the right sign in all 61 that were over 3%. Ten of those stretches have only a harmonic value, which was 5% too high on average. With the same anharmonic shifts, HSE06 was about 4% off (mostly too high), PBEsol 6% (mostly too low) and RPBE 3%. Over both H and heavier atoms, 45 isotope shifts were 4.6% off. Most of the measured lines were read in abstracts, reviews and tables, and no mode in a gap of the host's bands was among them.", "known_error": "In 95 defects in oxides, nitrides and other crystals with wide gaps, a cell of about twice this size changed local modes by 0.5% on average and 2.6% at most, but for one that relaxed otherwise. A 2×2×2 k-mesh changed those of about 120 defects by 0.2% on average and 3% at most. Harder PAW files at 950 eV changed 115 defects' modes by 0.5% on average and 7% at most. Moving every atom changed three defects' by at most 0.2%. A mode near a band's edge can count as local in one cell and not in another, and one can be missed if it's weakly localised, above all in a gap, or if it lies mostly on a displaced neighbour. Under 1,000 cm⁻¹ HSE06's values, which come from its forces, are now and then rough. ", "definitions": "A local mode here lies outside the perfect crystal's phonon bands (over 1% above their top, or in a gap and 2.5% clear of them), and has at least 30% of its kinetic energy on the light atoms and their neighbours. The defect's other atoms may have modes of their own, which are given apart, and only where they were calculated and lie over 2% above the bands. The point group is that of the atoms within about 3 Å of the defect, to 0.05 Å. Modes that it makes degenerate are given as one, at their mean, since the cell's shape and its k-points can split them, and can lower the point group too. Wavenumbers are harmonic unless they're called anharmonic, and are for each element's commonest isotope. Whether a mode shows in infrared absorption or Raman scattering isn't calculated. A light atom's force constants and own wavenumbers are with every other atom held, along its three principal axes, and aren't lines of a spectrum. Its quartiles are those of the wavenumbers among which its kinetic energy along that axis is shared once all atoms move. Inside the host's bands these are rough, since they rest mostly on the perfect crystal's force constants, and are no sharp lines. A small v is a vacancy.", "notes": ["In r²SCAN the perfect supercell has unstable modes, down to 100i cm⁻¹, so the host may itself distort about the defect."], "structure_in_r²SCAN": {"shape": "One H lies between the sites, with 1 O at 0.97 Å. A 12-fold site of Sr is empty, 1.36 Å from the H.", "point_group": "Cs", "atoms_Å": {"H#1": "0.000 0.000 0.000", "O#2": "-0.490 -0.487 0.678", "O#3": "2.220 -0.803 1.020"}, "largest_force_left_eV/Å": 0.004}, "electrons_in_r²SCAN": {"net_spin_μB": 0, "least_gap_within_one_spin_at_the_k_point_eV": 2.82, "energies_of_other_net_spins_above_it_unrelaxed_eV": {"2 μB": 2.81}}, "top_of_the_host's_phonon_bands_in_r²SCAN": "837 cm⁻¹, from the force constants of a perfect cell of 130 sites. Those lack the long-range field of the longest longitudinal optical waves, which may lie higher, or in a gap. Without that field a gap among the optical bands can also close, and a mode in it then isn't listed.", "local_modes": [{"r²SCAN_wavenumber_cm⁻¹": 3717, "degeneracy": 1, "lies": "344% above the host's phonon bands", "motion": "It mainly stretches O#2–H#1.", "shares_of_its_kinetic_energy": {"H#1": 0.94, "O#2": 0.06}, "moves_for_a_longest_of_1": {"H#1": "0.51 0.50 -0.70", "O#2": "-0.03 -0.03 0.04"}, "changes_of_bonds_with_those_moves": {"H#1–O#2": 1.06}, "direction_of_H#1's_move": "45° from the c axis", "isotopes_in_r²SCAN": [{"change": "D in place of H at H#1", "wavenumber_cm⁻¹": 2704, "shift_cm⁻¹": -1012.6, "ratio_of_H's_to_D's": 1.374}, {"change": "¹⁸O in place of ¹⁶O at O#2", "wavenumber_cm⁻¹": 3705, "shift_cm⁻¹": -11.9}], "anharmonic_in_r²SCAN": {"fundamental_cm⁻¹": 3565, "change_from_the_harmonic_%": -4.1, "first_overtone_cm⁻¹": 6975, "fundamental_with_D_cm⁻¹": 2624, "ratio_of_H's_to_D's": 1.359, "change_in_O#2–H#1_in_Å_and_energy_in_eV": ["-0.249 2.915", "-0.125 0.506", "0.000 0.000", "0.125 0.284", "0.249 0.889", "0.374 1.588"]}, "by_method_cm⁻¹": {"r²SCAN": 3717, "HSE06": 3791, "PBEsol": 3611, "RPBE": 3675}, "methods'_range_as_%_of_their_mean": 4.9}, {"r²SCAN_wavenumber_cm⁻¹": 890, "degeneracy": 1, "lies": "6% above the host's phonon bands", "motion": "H#1 moves across its bond to O#2: a bend, or wag.", "shares_of_its_kinetic_energy": {"H#1": 0.78, "O#2": 0.08}, "moves_for_a_longest_of_1": {"H#1": "0.71 -0.70 0.01", "O#2": "-0.06 0.06 0.00"}, "direction_of_H#1's_move": "90° from the c axis", "isotopes_in_r²SCAN": [{"change": "D in place of H at H#1", "no_value": "It then mixes with other modes, or no longer counts as local."}, {"change": "¹⁸O in place of ¹⁶O at O#2", "wavenumber_cm⁻¹": 886, "shift_cm⁻¹": -3.7}], "by_method_cm⁻¹": {"r²SCAN": 890, "HSE06": 924, "PBEsol": 844, "RPBE": 863}, "methods'_range_as_%_of_their_mean": 9.1}], "light_atoms_in_r²SCAN": [{"atom": "H#1", "neighbours_Å": {"O#2": 0.968}, "nearest_N_O_or_F_that_it_faces": "O#3, at 2.57 Å from it and 2.75 Å from O#2, with an angle of 90° at the H", "principal_axes": [{"axis": "-0.51 -0.50 0.70", "force_constant_eV/Å²": 48.3, "own_wavenumber_cm⁻¹": 3609, "quartiles_cm⁻¹": [3720, 3720, 3720]}, {"axis": "-0.71 0.70 -0.01", "force_constant_eV/Å²": 2.66, "own_wavenumber_cm⁻¹": 847, "quartiles_cm⁻¹": [890, 890, 890]}, {"axis": "0.49 0.50 0.71", "force_constant_eV/Å²": 1.13, "own_wavenumber_cm⁻¹": 552, "quartiles_cm⁻¹": [510, 600, 600]}], "harmonic_zero_point_energy_saved_by_D_meV": 88}], "bonds_by_method_Å": {"H#1–O#2": {"r²SCAN": 0.968, "HSE06": 0.964, "PBEsol": 0.979, "RPBE": 0.972}, "H#1···O#3": {"r²SCAN": 2.571, "HSE06": 2.544, "PBEsol": 2.581, "RPBE": 2.589}}, "host_crystal": {"primitive_cell_Å": ["-5.5178 0.0000 0.0000", "0.0000 -5.5178 0.0000", "2.7589 2.7589 3.9129"], "supercell_matrices": {"70 sites": [[0, -1, 1], [2, 0, 1], [1, 2, 2]]}}, "run_times": ["r²SCAN relaxation, force constants and local modes, in VASP, in the small cell (70 atoms): 5,807 s on 16 vCPUs (AMD EPYC).", "HSE06 relaxation and displacements, in VASP, in the small cell (70 atoms): 4,386 s on 32 vCPUs (AMD EPYC).", "PBEsol relaxation and displacements, in VASP, in the small cell (70 atoms): 1,127 s on 16 vCPUs (Intel Xeon).", "RPBE relaxation and displacements, in VASP, in the small cell (70 atoms): 1,281 s on 16 vCPUs (Intel Xeon).", "r²SCAN single point at another spin, in VASP, in the small cell (70 atoms): 346 s on 16 vCPUs (AMD EPYC)."]}